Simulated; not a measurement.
{"series": "Ideal strengths of ζ-Fe2N-type Mo2C", "what_changes": "the load", "about": "These values are gathered from the members' own records, and the series may have further members that aren't given here. A pair of members is compared in the methods that have both. The methods disagree on it if two put it in opposite orders, each by more than any stated margin, and it's otherwise too close to tell if one is within that margin. Signs are counted likewise. A percentage is null where the mean size is within the margin. Agreement between methods doesn't show that they're right.", "quantities": [{"quantity": "the peak stress, in GPa", "methods_and_checks": [{"for": ["tension along [0 0 1]", "tension along [0 1 0]", "tension along [1 0 0]"], "about": "The ideal strength is the first peak of the true stress against the engineering strain, along a path that keeps the cell's periodicity and the symmetry that the load leaves. It is an upper bound for a crystal with no defects, and real ones usually fail far below it. Each functional followed its own path in VASP 6.6.1 (a patched build). On the cases calculated so far, the main method missed its check against published measurements, most of them taken from abstracts or at second hand: the limit in tension should be at least the strength of the best whiskers, nanowires and sheets, and was 2.4 times that at the median of 31 axes. But it was over 10% below in 5, mostly fcc metals along [1 1 0], whose measurements are themselves doubtful. Over all, the order was right in 84% of the pairs whose measurements differ by over 30%."}, {"for": ["shear on (0 1 0) along [0 0 1]", "shear on (0 1 0) along [1 0 0]", "shear on (1 0 0) along [0 0 1]"], "about": "The ideal strength is the first peak of the true stress against the engineering strain, along a path that keeps the cell's periodicity and the symmetry that the load leaves. It is an upper bound for a crystal with no defects, and real ones usually fail far below it. Each functional followed its own path in VASP 6.6.1 (a patched build). On the cases calculated so far, the main method missed its check against published measurements, most of them taken from abstracts or at second hand: a crystal's lowest limit in shear differed from the stress at an indenter's first pop-in by 38% (1.9 GPa) at the median of 22 crystals, and was the higher in 12, and the order was right in 83% of the pairs whose measurements differ by over 30%."}], "members": [{"member": "tension along [0 0 1]", "note": "In r²SCAN the path becomes unstable at about 14.2% strain and 34.6 GPa, which is 94% of its highest stress, by a soft phonon at Γ. Beyond that the crystal would leave this path. It may fail there, or turn into a less symmetric form that carries more, which wasn't followed.", "r2SCAN": 36.9, "PBEsol": 39.5, "RPBE": 34.9}, {"member": "tension along [0 1 0]", "note": "In r²SCAN the path becomes unstable at about 11.8% strain and 31.7 GPa, which is 89% of its highest stress, by a soft phonon at Γ. Beyond that the crystal would leave this path. It may fail there, or turn into a less symmetric form that carries more, which wasn't followed. The functionals peak at very different strains, so they may not fail in the same way.", "r2SCAN": 35.5, "PBEsol": 38.4, "RPBE": 32.6}, {"member": "tension along [1 0 0]", "r2SCAN": 23.7, "PBEsol": 26.6, "RPBE": 22.3}, {"member": "shear on (0 1 0) along [0 0 1]", "note": "In r²SCAN the path becomes unstable at about 20.1% strain and 19.6 GPa, which is 99% of its highest stress, by a long elastic wave that runs along about (-1, 0, 0.2) in x, y and z and moves the atoms along (0.2, 0, 1). Beyond that the crystal would leave this path. It may fail there, or turn into a less symmetric form that carries more, which wasn't followed.", "r2SCAN": 19.8, "PBEsol": 20.5, "RPBE": 19.1}, {"member": "shear on (0 1 0) along [1 0 0]", "note": "In r²SCAN the path becomes unstable at very roughly 14.1% strain and 22.0 GPa, which is 84% of its highest stress, by a long elastic wave that runs along about (0, -1, 0) in x, y and z and moves the atoms along (-1, 0, -0.1), or else by a phonon at Γ, which is imaginary in the same test. The tests place it only between 21.9 and 24.3 GPa. Beyond that the crystal would leave this path. It may fail there, or turn into a less symmetric form that carries more, which wasn't followed.", "r2SCAN": 26.1, "PBEsol": 29.2, "RPBE": 25.1}, {"member": "shear on (1 0 0) along [0 0 1]", "r2SCAN": 20.9, "PBEsol": 22.5, "RPBE": 20.2}], "agreement": {"margin": 0.2, "all methods": {"on_each_member's_sign": {"agree": 6, "disagree": 0}, "on_each_pair's_order": {"agree": 15, "disagree": 0}}, "PBEsol against r2SCAN": {"on_each_member's_sign": {"agree": 6, "disagree": 0}, "on_each_pair's_order": {"agree": 15, "disagree": 0}, "mean_difference": 2.3, "mean_absolute_difference_as_percent_of_the_mean_size": 8.5, "mean_absolute_difference_in_changes_between_members_as_percent_of_their_mean_size": 12.3}, "RPBE against r2SCAN": {"on_each_member's_sign": {"agree": 6, "disagree": 0}, "on_each_pair's_order": {"agree": 15, "disagree": 0}, "mean_difference": -1.45, "mean_absolute_difference_as_percent_of_the_mean_size": 5.3, "mean_absolute_difference_in_changes_between_members_as_percent_of_their_mean_size": 11.6}}}, {"quantity": "the strain at the peak, in per cent", "methods_and_checks": [{"for": ["tension along [0 0 1]", "tension along [0 1 0]", "tension along [1 0 0]"], "about": "The ideal strength is the first peak of the true stress against the engineering strain, along a path that keeps the cell's periodicity and the symmetry that the load leaves. It is an upper bound for a crystal with no defects, and real ones usually fail far below it. Each functional followed its own path in VASP 6.6.1 (a patched build). On the cases calculated so far, the main method missed its check against published measurements, most of them taken from abstracts or at second hand: the limit in tension should be at least the strength of the best whiskers, nanowires and sheets, and was 2.4 times that at the median of 31 axes. But it was over 10% below in 5, mostly fcc metals along [1 1 0], whose measurements are themselves doubtful. Over all, the order was right in 84% of the pairs whose measurements differ by over 30%."}, {"for": ["shear on (0 1 0) along [0 0 1]", "shear on (0 1 0) along [1 0 0]", "shear on (1 0 0) along [0 0 1]"], "about": "The ideal strength is the first peak of the true stress against the engineering strain, along a path that keeps the cell's periodicity and the symmetry that the load leaves. It is an upper bound for a crystal with no defects, and real ones usually fail far below it. Each functional followed its own path in VASP 6.6.1 (a patched build). On the cases calculated so far, the main method missed its check against published measurements, most of them taken from abstracts or at second hand: a crystal's lowest limit in shear differed from the stress at an indenter's first pop-in by 38% (1.9 GPa) at the median of 22 crystals, and was the higher in 12, and the order was right in 83% of the pairs whose measurements differ by over 30%."}], "members": [{"member": "tension along [0 0 1]", "note": "In r²SCAN the path becomes unstable at about 14.2% strain and 34.6 GPa, which is 94% of its highest stress, by a soft phonon at Γ. Beyond that the crystal would leave this path. It may fail there, or turn into a less symmetric form that carries more, which wasn't followed.", "r2SCAN": 20.0, "PBEsol": 22.5, "RPBE": 22.5}, {"member": "tension along [0 1 0]", "note": "In r²SCAN the path becomes unstable at about 11.8% strain and 31.7 GPa, which is 89% of its highest stress, by a soft phonon at Γ. Beyond that the crystal would leave this path. It may fail there, or turn into a less symmetric form that carries more, which wasn't followed. The functionals peak at very different strains, so they may not fail in the same way.", "r2SCAN": 17.5, "PBEsol": 37.5, "RPBE": 17.5}, {"member": "tension along [1 0 0]", "r2SCAN": 13.8, "PBEsol": 15.0, "RPBE": 14.0}, {"member": "shear on (0 1 0) along [0 0 1]", "note": "In r²SCAN the path becomes unstable at about 20.1% strain and 19.6 GPa, which is 99% of its highest stress, by a long elastic wave that runs along about (-1, 0, 0.2) in x, y and z and moves the atoms along (0.2, 0, 1). Beyond that the crystal would leave this path. It may fail there, or turn into a less symmetric form that carries more, which wasn't followed.", "r2SCAN": 21.0, "PBEsol": 21.0, "RPBE": 21.0}, {"member": "shear on (0 1 0) along [1 0 0]", "note": "In r²SCAN the path becomes unstable at very roughly 14.1% strain and 22.0 GPa, which is 84% of its highest stress, by a long elastic wave that runs along about (0, -1, 0) in x, y and z and moves the atoms along (-1, 0, -0.1), or else by a phonon at Γ, which is imaginary in the same test. The tests place it only between 21.9 and 24.3 GPa. Beyond that the crystal would leave this path. It may fail there, or turn into a less symmetric form that carries more, which wasn't followed.", "r2SCAN": 24.5, "PBEsol": 24.5, "RPBE": 24.5}, {"member": "shear on (1 0 0) along [0 0 1]", "r2SCAN": 17.5, "PBEsol": 17.5, "RPBE": 17.5}], "agreement": {"margin": 2.0, "all methods": {"on_each_member's_sign": {"agree": 6, "disagree": 0}, "on_each_pair's_order": {"agree": 9, "disagree": 3, "too_close_to_tell": 3}}, "PBEsol against r2SCAN": {"on_each_member's_sign": {"agree": 6, "disagree": 0}, "on_each_pair's_order": {"agree": 9, "disagree": 3, "too_close_to_tell": 3}, "mean_difference": 3.95, "mean_absolute_difference_as_percent_of_the_mean_size": 20.7, "mean_absolute_difference_in_changes_between_members_as_percent_of_their_mean_size": 163.5}, "RPBE against r2SCAN": {"on_each_member's_sign": {"agree": 6, "disagree": 0}, "on_each_pair's_order": {"agree": 12, "disagree": 0, "too_close_to_tell": 3}, "mean_difference": 0.45, "mean_absolute_difference_as_percent_of_the_mean_size": 2.4, "mean_absolute_difference_in_changes_between_members_as_percent_of_their_mean_size": 19.7}}}]}